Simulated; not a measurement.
{"material": "Pnma LaAsTe(100) on I-42d CuGaSe₂(110)", "family": "junctions of semiconductors and insulators", "design": {"substrate": "CuGaSe2", "film": "LaAsTe", "fit": 1}, "method": "One abrupt interface between two stoichiometric slabs in vacuum, at 0 K, with the film strained to the substrate. Indices are on the axes of each space group's standard setting. Each crystal was relaxed beforehand in r²SCAN+rVV10 in VASP. The learned potential PET-MAD ranked its faces and endings, and with D3 chose the arrangement, and but for magnetic metals and some other magnets set the film's thinning and inner displacements and each slab's far face, which DFT holds as they are. r²SCAN+rVV10 in our DFT code (PAW, 480 eV, dipole correction) relaxed up to 6 Å on each side of the interface, and the same atoms of each slab alone, for up to three pairs of endings. The values are those of the pair with the highest work of separation less the cost of its two cuts, which is the potential's less what the bare slabs gain in DFT. Band edges are those of the unstrained bulk crystals in HSE06, plus any spin–orbit shift from r²SCAN in VASP, lined up by the atoms' potentials in each slab's middle, and followed to the interface along any field there.", "check_against_measurements": {"summary": "The valence offsets were compared with published measurements on 103 pairs, whatever face was measured, and the conduction offsets on 40, many of them derived from measured gaps. They were 0.91 and 0.93 eV off (root mean square). Half of the valence offsets were within 0.38 eV, but 19 missed by over 1 eV, and the worst by 3.9 eV. Sorted afterwards, those with a face that is said to be made neutral by a partly filled plane, or with a warning of a field, did no better than predicting no change, and those with a gap of over 6 eV were about 1.2 eV off. The work and the dipole are unchecked. About a fifth of the library was added after this comparison: most of its magnets, ordered alloys and semimetals, every crystal of over 24 atoms, and those with Pr, Nd or a noble gas.", "properties": {"valence offset": {"bar": "missed, with a mean error in a change of 0.92 eV, against a bar of 0.35 and 1.76 for predicting no change", "least_change_taken_as_resolved": "0.95 eV"}, "conduction offset": {"bar": "missed, with a mean error in a change of 0.70 eV, against a bar of 0.35 and 1.42 for predicting no change", "least_change_taken_as_resolved": "0.95 eV"}}}, "known_limit": "Our DFT code often warns that a k-mesh, which is shifted off Γ, lacks the crystal's symmetry. For 107 bulk crystals with that warning, the HSE06 gaps were within 0.1 eV of VASP's. Its effect on the slabs is untested.", "warnings": ["Spin–orbit coupling may close or invert LaAsTe's gap, which these edges don't allow for, so they may be out by a few tenths of an eV.", "Nothing tests how far the two crystals would react in time, or whether this interface could be grown. Other faces, endings or oxygen contents can give very different values."], "caution": "Some of these results are doubtful; see the notes after them.", "substrate": {"formula": "CuGaSe2", "space_group": "I-42d", "lattice_lengths_A": [5.594, 5.594, 11.04], "face": "(110)", "cells_in_the_ending": 1, "outer_planes_before_relaxing": "CuGaSe₂, CuGaSe₂ at 2.0 Å", "on_the_relaxed_bare_face": "each element's outermost atom lies at a depth of 0.0 Å for Se, 0.9 Å for Ga and 0.9 Å for Cu", "hse06_gap_eV": 1.36, "r2scan_rvv10_gap_without_spin_orbit_coupling_eV": 0.59, "spin_orbit_coupling_included": true, "bare_ionisation_energy_eV": 5.59, "bare_electron_affinity_eV": 4.23}, "film": {"formula": "LaAsTe", "space_group": "Pnma", "lattice_lengths_A": [7.898, 4.183, 10.36], "face": "(100)", "cells_in_the_ending": 1, "outer_planes_before_relaxing": "La, AsTe at 1.5 Å, AsTe at 2.9 Å", "on_the_relaxed_bare_face": "each element's outermost atom lies at a depth of 0.0 Å for La, 1.0 Å for Te and 1.0 Å for As", "note": "The lattice lengths are the unstrained crystal's, and the bare levels the strained film's.", "hse06_gap_eV": 0.46, "r2scan_rvv10_gap_without_spin_orbit_coupling_eV": 0.27, "spin_orbit_coupling_included": true, "bare_ionisation_energy_eV": 2.71, "bare_electron_affinity_eV": 2.25}, "fit": "3 cells of LaAsTe(100) on 3 of CuGaSe₂(110), with [011] along [001], in 131.0 Å² and 252 atoms; the film is strained by +4.5% and −3.6% in the plane and +0.0% along its normal", "values": {"valence_offset_eV": 0.96, "conduction_offset_eV": 0.05, "work_of_separation_J_per_m2": 0.67, "shortest_distance_across_A": 2.43, "interface_dipole_eV": -1.93, "alignment": "between types I and II, as the two conduction edges are nearly level"}, "standard_errors": {"valence_offset_eV": 0.2, "conduction_offset_eV": 0.2, "interface_dipole_eV": 0.2}, "definitions": {"valence_offset_eV": "The film's valence edge less the substrate's.", "conduction_offset_eV": "The film's conduction edge less the substrate's.", "work_of_separation_J_per_m2": "The energy to part the interface into two relaxed slabs, with the film still strained.", "shortest_distance_across_A": "The shortest distance between an atom of the substrate and one of the film.", "interface_dipole_eV": "How far joining raises the film's levels against the substrate's, from where a common vacuum level puts them.", "standard_errors": "Rough allowances for tied endings, a field in a slab, charge in r²SCAN's bands or a semimetal's gap on the k-mesh. They aren't statistical, and leave out the method's own error."}, "search": ["the learned potential PET-MAD, with D3's dispersion, relaxed 32 placings, and has a work of separation of 0.73 J/m² for this one", "CuGaSe₂ ends, before relaxing and in one cell of its face, in CuGaSe₂, CuGaSe₂ at 2.0 Å", "LaAsTe ends, before relaxing and in one cell of its face, in La, AsTe at 1.5 Å, AsTe at 2.9 Å"], "other_endings": [], "bonding": "shortest distance across 2.43 Å (As–Ga, the film's atom first); contacts within 1.17 times their covalent radii and 0.7 Å of both atoms' shortest: As–Ga 0.8 per nm² at 2.43 Å, Te–Ga 0.8 per nm² at 2.53 Å, Te–Cu 0.8 per nm² at 2.59 Å, La–Se 5.3 per nm² at 2.90–3.51 Å, La–Cu 1.5 per nm² at 3.11–3.45 Å", "structure": {"cell_A": [[-8.974, 6.431, 0.0], [-2.425, -12.862, 0.0], [0.0, 0.0, 60.48]], "symbols": "Se Cu Ga Se Se Cu Ga Se Se Cu Ga Se Se Cu Ga Se Se Cu Ga Se Se Cu Ga Se Se Cu Ga Se Se Cu Ga Se Se Cu Ga Se Se Cu Ga Se Se Cu Ga Se Se Cu Ga Se Se Cu Ga Se Se Cu Ga Se Se Cu Ga Se Se Cu Ga Se Se Cu Ga Se Se Cu Ga Se Se Cu Ga Se Se Cu Ga Se Se Cu Ga Se Se Cu Ga Se Se Cu Ga Se Se Cu Ga Se Se Cu Ga Se Se Cu Ga Se Se Cu Ga Se Se Cu Ga Se Se Cu Ga Se Se Cu Ga Se Se Cu Ga Se Se Cu Ga Se Se Cu Ga Se Se Cu Ga Se Se Cu Ga Se Se Cu Ga Se La Te As As Te La La Te As As Te La La Te As As Te La La Te As As Te La La Te As As Te La La Te As As Te La La Te As As Te La La Te As As Te La La Te As As Te La La Te As As Te La La Te As As Te La La Te As As Te La La Te As As Te La La Te As As Te La La Te As As Te La La Te As As Te La La Te As As Te La La Te As As Te La", "substrate_atoms": 144, "positions_from_the_learned_potential_A": [[-5.75, -0.73, 6.97], [-8.28, 3.41, 7.57], [-1.53, -6.04, 7.54], [-1.22, -3.96, 6.62], [-4.51, -4.01, 8.98], [-2.11, -3.4, 8.77], [-6.86, 0.0, 8.96], [-2.3, -0.91, 8.97], [-1.17, -4.03, 10.91], [-1.22, -6.44, 10.92], [-7.86, 3.23, 10.93], [-5.68, -0.78, 10.95], [-2.26, -0.79, 12.9], [-6.79, 0.0, 12.91], [-2.3, -3.22, 12.91], [-4.59, -4.03, 12.93], [-5.68, -0.82, 14.87], [-7.88, 3.22, 14.89], [-1.21, -6.43, 14.89], [-1.17, -4.01, 14.91], [-4.57, -4.01, 16.85], [-2.3, -3.22, 16.87], [-6.79, 0.0, 16.87], [-2.28, -0.82, 16.88], [-1.19, -4.03, 18.83], [-1.21, -6.43, 18.85], [-7.88, 3.22, 18.85], [-5.66, -0.79, 18.86], [-2.26, -0.79, 20.81], [-6.79, 0.0, 20.82], [-2.3, -3.22, 20.82], [-4.59, -4.03, 20.84], [-5.68, -0.82, 22.79], [-7.88, 3.22, 22.8], [-1.21, -6.43, 22.8], [-1.17, -4.01, 22.82], [-4.54, -3.94, 24.7], [-2.24, -3.24, 24.85], [-6.76, -0.01, 24.83], [-2.32, -0.82, 24.81], [-1.12, -4.17, 26.79], [-9.95, -0.21, 27.08], [-7.89, 3.18, 26.62], [-5.73, -0.71, 26.98], [-2.15, -1.0, 28.53], [-5.49, -6.56, 27.57], [-1.11, -3.24, 29.08], [-4.4, -4.36, 28.21], [-10.36, -7.16, 6.97], [-3.92, -9.45, 7.57], [-3.72, 0.39, 7.54], [-5.83, -10.39, 6.62], [-6.69, 2.42, 8.98], [-4.29, 3.03, 8.77], [-0.07, 0.0, 8.96], [-6.91, -7.34, 8.97], [-3.35, 2.4, 10.91], [-3.4, -0.01, 10.92], [-3.49, -9.64, 10.93], [-10.29, -7.22, 10.95], [-6.87, -7.22, 12.9], [-2.43, -12.86, 12.91], [-4.49, 3.22, 12.91], [-6.77, 2.4, 12.93], [-7.86, 5.61, 14.87], [-3.52, -9.65, 14.89], [-3.4, 0.0, 14.89], [-5.78, -10.44, 14.91], [-6.75, 2.42, 16.85], [-6.91, -9.65, 16.87], [-2.43, -12.86, 16.87], [-6.89, -7.25, 16.88], [-3.37, 2.4, 18.83], [-3.4, 0.0, 18.85], [-3.52, -9.65, 18.85], [-10.27, -7.22, 18.86], [-6.87, -7.22, 20.81], [-2.43, -12.86, 20.82], [-4.49, 3.22, 20.82], [-6.77, 2.4, 20.84], [-7.86, 5.61, 22.79], [-3.52, -9.65, 22.8], [-3.4, 0.0, 22.8], [-5.78, -10.44, 22.82], [-6.65, 2.4, 24.74], [-6.76, -9.74, 24.93], [-0.04, -0.01, 24.73], [-6.81, -7.3, 24.76], [-3.51, 2.46, 27.13], [-3.46, 0.1, 26.73], [-3.69, -9.78, 26.65], [-10.15, -7.25, 26.59], [-7.35, -6.55, 28.96], [-6.86, 0.2, 29.17], [-7.98, -8.69, 29.61], [-7.3, 2.68, 28.94], [-3.57, -7.16, 6.97], [-6.1, -3.02, 7.57], [-8.32, -6.04, 7.54], [-8.01, -3.96, 6.62], [-2.33, -10.44, 8.98], [-8.9, -3.4, 8.77], [-4.68, -6.43, 8.96], [-9.09, -0.91, 8.97], [-7.96, -4.03, 10.91], [-8.01, -6.44, 10.92], [-5.68, -3.21, 10.93], [-3.5, -7.22, 10.95], [-9.06, -0.79, 12.9], [-4.61, -6.43, 12.91], [-9.1, -3.22, 12.91], [-2.4, -10.46, 12.93], [-3.5, -7.25, 14.87], [-5.7, -3.22, 14.89], [-8.0, -6.43, 14.89], [-7.96, -4.01, 14.91], [-2.39, -10.44, 16.85], [-9.1, -3.22, 16.87], [-4.61, -6.43, 16.87], [-9.07, -0.82, 16.88], [-7.98, -4.03, 18.83], [-8.0, -6.43, 18.85], [-5.7, -3.22, 18.85], [-3.48, -7.22, 18.86], [-9.06, -0.79, 20.81], [-4.61, -6.43, 20.82], [-9.1, -3.22, 20.82], [-2.4, -10.46, 20.84], [-3.5, -7.25, 22.79], [-5.7, -3.22, 22.8], [-8.0, -6.43, 22.8], [-7.96, -4.01, 22.82], [-2.44, -10.47, 24.72], [-9.2, -3.14, 24.65], [-4.56, -6.37, 24.76], [-9.08, -0.76, 24.85], [-8.02, -3.93, 26.59], [-7.87, -6.4, 26.66], [-5.73, -3.14, 26.67], [-3.44, -7.35, 26.74], [-9.13, -0.71, 29.29], [-2.61, -12.67, 28.13], [-9.31, -2.68, 28.13], [-2.35, -10.41, 28.6], [-7.37, 4.99, 53.86], [-2.45, -11.76, 53.03], [-7.5, -6.09, 52.72], [-8.63, -8.13, 51.34], [-4.88, -8.94, 51.3], [-0.34, -1.05, 50.34], [-6.26, -6.44, 49.92], [-9.37, -5.73, 48.92], [-3.34, -7.08, 48.82], [-1.36, -0.79, 47.48], [-6.76, -8.56, 47.45], [-7.35, 4.98, 46.4], [-4.48, -6.81, 45.97], [-2.27, -11.78, 44.93], [-7.46, -6.15, 44.89], [-8.6, -8.15, 43.53], [-4.82, -8.95, 43.5], [-9.16, 5.37, 42.46], [-6.28, -6.42, 42.03], [-9.3, -5.74, 40.98], [-3.3, -7.08, 40.95], [-1.36, -0.79, 39.59], [-6.76, -8.56, 39.56], [-7.35, 4.98, 38.51], [-4.48, -6.81, 38.08], [-2.27, -11.78, 37.03], [-7.46, -6.15, 37.0], [-8.63, -8.32, 35.65], [-4.9, -9.01, 35.66], [-9.12, 5.37, 34.61], [-6.35, -6.5, 34.19], [-9.29, -5.71, 33.24], [-3.32, -7.32, 33.11], [-1.0, -0.43, 31.81], [-6.51, -8.77, 31.67], [-4.24, -6.57, 30.42], [-8.99, -3.58, 53.86], [-1.64, -7.48, 53.03], [-6.69, -1.81, 52.72], [-7.82, -3.84, 51.34], [-4.07, -4.65, 51.3], [-1.96, -9.62, 50.34], [-5.45, -2.15, 49.92], [-8.56, -1.44, 48.92], [-2.53, -2.79, 48.82], [-2.97, -9.37, 47.48], [-5.95, -4.27, 47.45], [-8.97, -3.59, 46.4], [-3.67, -2.52, 45.97], [-1.46, -7.49, 44.93], [-6.65, -1.86, 44.89], [-7.79, -3.87, 43.53], [-4.01, -4.66, 43.5], [-10.77, -3.21, 42.46], [-5.48, -2.13, 42.03], [-8.5, -1.45, 40.98], [-2.5, -2.79, 40.95], [-2.97, -9.37, 39.59], [-5.95, -4.27, 39.56], [-8.97, -3.59, 38.51], [-3.67, -2.52, 38.08], [-1.46, -7.49, 37.03], [-6.65, -1.86, 37.0], [-7.81, -3.99, 35.66], [-4.05, -4.69, 35.63], [-10.76, -3.21, 34.62], [-5.48, -2.22, 34.15], [-8.45, -1.33, 33.31], [-2.43, -2.4, 32.67], [-2.85, -9.3, 31.82], [-6.02, -4.36, 31.81], [-4.21, -2.32, 30.25], [-8.18, 0.7, 53.86], [-0.83, -3.19, 53.03], [-5.89, 2.48, 52.72], [-7.01, 0.44, 51.34], [-3.26, -0.36, 51.3], [-1.15, -5.34, 50.34], [-4.64, 2.14, 49.92], [-7.75, 2.85, 48.92], [-4.14, -11.37, 48.82], [-2.16, -5.08, 47.48], [-5.14, 0.01, 47.45], [-8.16, 0.7, 46.4], [-2.86, 1.77, 45.97], [-0.66, -3.2, 44.93], [-5.84, 2.43, 44.89], [-6.98, 0.42, 43.53], [-3.2, -0.38, 43.5], [-9.96, 1.08, 42.46], [-4.67, 2.15, 42.03], [-7.69, 2.84, 40.98], [-4.11, -11.37, 40.95], [-2.16, -5.08, 39.59], [-5.14, 0.01, 39.56], [-8.16, 0.7, 38.51], [-2.86, 1.77, 38.08], [-0.66, -3.2, 37.03], [-5.84, 2.43, 37.0], [-7.15, 0.11, 35.46], [-3.24, -0.4, 35.59], [-1.13, -5.29, 34.34], [-4.8, 2.05, 34.17], [-7.71, 2.88, 33.2], [-4.12, -11.3, 33.11], [-1.93, -4.29, 31.13], [-5.36, 0.31, 31.32], [-2.51, 1.61, 30.17]], "relaxed_positions_A": [[-5.75, -0.73, 6.97], [-8.28, 3.41, 7.57], [-1.53, -6.04, 7.54], [-1.22, -3.96, 6.62], [-4.51, -4.01, 8.98], [-2.11, -3.4, 8.77], [-6.86, 0.0, 8.96], [-2.3, -0.91, 8.97], [-1.17, -4.03, 10.91], [-1.22, -6.44, 10.92], [-7.86, 3.23, 10.93], [-5.68, -0.78, 10.95], [-2.26, -0.79, 12.9], [-6.79, 0.0, 12.91], [-2.3, -3.22, 12.91], [-4.59, -4.03, 12.93], [-5.68, -0.82, 14.87], [-7.88, 3.22, 14.89], [-1.21, -6.43, 14.89], [-1.17, -4.01, 14.91], [-4.57, -4.01, 16.85], [-2.3, -3.22, 16.87], [-6.79, 0.0, 16.87], [-2.28, -0.82, 16.88], [-1.19, -4.03, 18.83], [-1.21, -6.43, 18.85], [-7.88, 3.22, 18.85], [-5.66, -0.79, 18.86], [-2.26, -0.79, 20.81], [-6.79, 0.0, 20.82], [-2.3, -3.22, 20.82], [-4.59, -4.03, 20.84], [-5.68, -0.82, 22.79], [-7.88, 3.22, 22.8], [-1.21, -6.43, 22.8], [-1.17, -4.01, 22.82], [-4.54, -3.95, 24.69], [-2.24, -3.24, 24.86], [-6.76, -0.02, 24.84], [-2.32, -0.83, 24.81], [-1.13, -4.16, 26.8], [-9.95, -0.2, 27.05], [-7.89, 3.18, 26.63], [-5.73, -0.73, 26.98], [-2.1, -0.99, 28.54], [-5.51, -6.53, 27.64], [-1.08, -3.23, 29.12], [-4.4, -4.37, 28.21], [-10.36, -7.16, 6.97], [-3.92, -9.45, 7.57], [-3.72, 0.39, 7.54], [-5.83, -10.39, 6.62], [-6.69, 2.42, 8.98], [-4.29, 3.03, 8.77], [-0.07, 0.0, 8.96], [-6.91, -7.34, 8.97], [-3.35, 2.4, 10.91], [-3.4, -0.01, 10.92], [-3.49, -9.64, 10.93], [-10.29, -7.22, 10.95], [-6.87, -7.22, 12.9], [-2.43, -12.86, 12.91], [-4.49, 3.22, 12.91], [-6.77, 2.4, 12.93], [-7.86, 5.61, 14.87], [-3.52, -9.65, 14.89], [-3.4, 0.0, 14.89], [-5.78, -10.44, 14.91], [-6.75, 2.42, 16.85], [-6.91, -9.65, 16.87], [-2.43, -12.86, 16.87], [-6.89, -7.25, 16.88], [-3.37, 2.4, 18.83], [-3.4, 0.0, 18.85], [-3.52, -9.65, 18.85], [-10.27, -7.22, 18.86], [-6.87, -7.22, 20.81], [-2.43, -12.86, 20.82], [-4.49, 3.22, 20.82], [-6.77, 2.4, 20.84], [-7.86, 5.61, 22.79], [-3.52, -9.65, 22.8], [-3.4, 0.0, 22.8], [-5.78, -10.44, 22.82], [-6.65, 2.4, 24.73], [-6.78, -9.74, 24.94], [-0.05, -0.0, 24.72], [-6.81, -7.29, 24.76], [-3.5, 2.43, 27.11], [-3.44, 0.06, 26.76], [-3.7, -9.79, 26.66], [-10.15, -7.25, 26.58], [-7.41, -6.49, 28.97], [-6.87, 0.18, 29.22], [-8.12, -8.57, 29.76], [-7.32, 2.7, 28.96], [-3.57, -7.16, 6.97], [-6.1, -3.02, 7.57], [-8.32, -6.04, 7.54], [-8.01, -3.96, 6.62], [-2.33, -10.44, 8.98], [-8.9, -3.4, 8.77], [-4.68, -6.43, 8.96], [-9.09, -0.91, 8.97], [-7.96, -4.03, 10.91], [-8.01, -6.44, 10.92], [-5.68, -3.21, 10.93], [-3.5, -7.22, 10.95], [-9.06, -0.79, 12.9], [-4.61, -6.43, 12.91], [-9.1, -3.22, 12.91], [-2.4, -10.46, 12.93], [-3.5, -7.25, 14.87], [-5.7, -3.22, 14.89], [-8.0, -6.43, 14.89], [-7.96, -4.01, 14.91], [-2.39, -10.44, 16.85], [-9.1, -3.22, 16.87], [-4.61, -6.43, 16.87], [-9.07, -0.82, 16.88], [-7.98, -4.03, 18.83], [-8.0, -6.43, 18.85], [-5.7, -3.22, 18.85], [-3.48, -7.22, 18.86], [-9.06, -0.79, 20.81], [-4.61, -6.43, 20.82], [-9.1, -3.22, 20.82], [-2.4, -10.46, 20.84], [-3.5, -7.25, 22.79], [-5.7, -3.22, 22.8], [-8.0, -6.43, 22.8], [-7.96, -4.01, 22.82], [-2.43, -10.46, 24.72], [-9.18, -3.16, 24.68], [-4.55, -6.37, 24.78], [-9.09, -0.78, 24.83], [-8.01, -3.94, 26.6], [-7.87, -6.43, 26.66], [-5.72, -3.16, 26.67], [-3.47, -7.36, 26.76], [-9.14, -0.68, 29.26], [-2.58, -12.66, 28.14], [-9.32, -2.66, 28.1], [-2.33, -10.41, 28.6], [-7.39, 4.99, 53.86], [-2.47, -11.77, 53.03], [-7.52, -6.1, 52.73], [-8.65, -8.13, 51.35], [-4.9, -8.94, 51.31], [-0.36, -1.05, 50.34], [-6.28, -6.44, 49.92], [-9.39, -5.73, 48.93], [-3.35, -7.08, 48.82], [-1.37, -0.79, 47.49], [-6.78, -8.56, 47.46], [-7.37, 4.98, 46.41], [-4.5, -6.81, 45.98], [-2.29, -11.78, 44.93], [-7.48, -6.15, 44.9], [-8.62, -8.16, 43.54], [-4.84, -8.95, 43.51], [-9.18, 5.37, 42.46], [-6.3, -6.42, 42.03], [-9.32, -5.74, 40.98], [-3.32, -7.08, 40.95], [-1.37, -0.79, 39.59], [-6.78, -8.56, 39.56], [-7.37, 4.98, 38.51], [-4.5, -6.81, 38.08], [-2.29, -11.78, 37.03], [-7.48, -6.15, 37.0], [-8.62, -8.31, 35.62], [-4.91, -9.01, 35.67], [-9.1, 5.38, 34.63], [-6.32, -6.5, 34.21], [-9.28, -5.69, 33.25], [-3.33, -7.36, 33.14], [-0.98, -0.42, 31.83], [-6.49, -8.75, 31.69], [-4.24, -6.55, 30.47], [-9.01, -3.58, 53.86], [-1.66, -7.48, 53.03], [-6.71, -1.81, 52.73], [-7.84, -3.84, 51.35], [-4.09, -4.65, 51.31], [-1.98, -9.62, 50.34], [-5.47, -2.15, 49.92], [-8.58, -1.44, 48.93], [-2.55, -2.79, 48.82], [-2.99, -9.37, 47.49], [-5.97, -4.28, 47.46], [-8.99, -3.59, 46.41], [-3.69, -2.52, 45.98], [-1.48, -7.49, 44.93], [-6.67, -1.86, 44.9], [-7.81, -3.87, 43.54], [-4.03, -4.67, 43.51], [-10.79, -3.21, 42.46], [-5.5, -2.14, 42.03], [-8.52, -1.45, 40.98], [-2.52, -2.8, 40.95], [-2.99, -9.37, 39.59], [-5.97, -4.28, 39.56], [-8.99, -3.59, 38.51], [-3.69, -2.52, 38.08], [-1.48, -7.49, 37.03], [-6.67, -1.86, 37.0], [-7.81, -4.03, 35.6], [-4.03, -4.69, 35.64], [-10.76, -3.22, 34.64], [-5.48, -2.22, 34.17], [-8.45, -1.34, 33.33], [-2.43, -2.35, 32.69], [-2.89, -9.38, 31.84], [-6.01, -4.35, 31.82], [-4.21, -2.33, 30.26], [-8.2, 0.7, 53.86], [-0.85, -3.19, 53.03], [-5.91, 2.48, 52.73], [-7.03, 0.44, 51.35], [-3.28, -0.36, 51.31], [-1.17, -5.34, 50.34], [-4.66, 2.14, 49.92], [-7.77, 2.85, 48.93], [-4.16, -11.37, 48.82], [-2.18, -5.08, 47.49], [-5.16, 0.01, 47.46], [-8.18, 0.7, 46.41], [-2.88, 1.76, 45.98], [-0.67, -3.2, 44.93], [-5.86, 2.43, 44.9], [-7.0, 0.42, 43.54], [-3.22, -0.38, 43.51], [-9.98, 1.08, 42.46], [-4.69, 2.15, 42.03], [-7.71, 2.84, 40.98], [-4.13, -11.37, 40.95], [-2.18, -5.08, 39.59], [-5.16, 0.01, 39.56], [-8.18, 0.7, 38.51], [-2.88, 1.76, 38.08], [-0.67, -3.2, 37.03], [-5.86, 2.43, 37.0], [-7.14, 0.12, 35.45], [-3.23, -0.4, 35.61], [-1.1, -5.3, 34.41], [-4.78, 2.04, 34.17], [-7.69, 2.9, 33.21], [-4.14, -11.32, 33.17], [-1.92, -4.25, 31.15], [-5.35, 0.32, 31.32], [-2.53, 1.61, 30.2]], "largest_force_eV_per_A": 0.029}, "notes_on_the_results": {"warnings": ["Alone, the slab of LaAsTe has states deep in its gap, as a face that isn't fully reconstructed does. Its bare levels, the dipole and the work may therefore be far from a real surface's, and so may the line-up where the crystals hardly bond.", "In r²SCAN's narrower gaps the two crystals' bands overlap, so charge that passes between them may make the offsets too small.", "The joined cell has rearranged, moving an atom of Ga in CuGaSe₂ by 1.9 Å, and another search could end elsewhere."]}, "run_times": ["structure search with the learned potential PET-MAD and D3 (252 atoms): 771 s on 16 vCPUs (AMD EPYC).", "r²SCAN+rVV10 potentials and edges of a bulk crystal in our DFT code, 2 runs (8 to 12 atoms): 7 to 10 s each on 16 vCPUs (AMD EPYC, Intel Xeon).", "HSE06 band edges of a bulk crystal in our DFT code, 2 runs (8 to 12 atoms): 14 to 24 s each on 16 vCPUs (AMD EPYC).", "r²SCAN+rVV10 relaxation of a slab in our DFT code (252 atoms): 930 s on 60 vCPUs (AMD EPYC).", "r²SCAN+rVV10 single point of a slab in our DFT code (252 atoms): 375 s on 60 vCPUs (AMD EPYC).", "r²SCAN+rVV10 relaxation of a slab in our DFT code, 2 runs (108 to 144 atoms): 168 to 292 s each on 16 vCPUs (AMD EPYC).", "r²SCAN+rVV10 single point of a slab in our DFT code, 2 runs (108 to 144 atoms): 109 to 152 s each on 16 vCPUs (AMD EPYC).", "r²SCAN+rVV10 relaxation of a slab in our DFT code, with no result as it stopped with an error, 2 runs: 930 to 1,154 s each on 16 vCPUs (Intel Xeon).", "r²SCAN+rVV10 single point of a slab in our DFT code, with no result as it stopped with an error, 2 runs: 638 to 731 s each on 16 vCPUs (Intel Xeon)."]}